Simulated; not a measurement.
{"series": "Paramagnetic defects on a site of B in bulk hexagonal BN, at the charge -1", "what_changes": "what is there (a small v is a vacancy)", "about": "These values are gathered from the members' own records, and the series may have further members that aren't given here. A pair of members is compared in the methods that have both. The methods disagree on it if two put it in opposite orders, each by more than any stated margin, and it's otherwise too close to tell if one is within that margin. Signs are counted likewise. A percentage is null where the mean size is within the margin. Agreement between methods doesn't show that they're right.", "quantities": [{"quantity": "the principal hyperfine coupling of ¹¹B, for the shell and along the axis where it's largest in HSE06, in MHz", "methods_and_checks": ["These are calculated by DFT in VASP, in HSE06, a dielectric-dependent PBE0, r²SCAN and PBEsol, all at HSE06's static structure, with no spin–orbit coupling. Even in the hybrids, a small isotropic part can be off by tens of per cent or more for that reason, as each record's tests on radicals show. Each cell has one k-point. For the same spin density a coupling goes as 1/S. Against measured couplings, HSE06's median error in size was 7% for nuclei other than transition-metal guests' own, which passed our check, and 39% for those, which missed it: d³ and d⁵ ions were too small, and the d⁷ and d⁸ ions of Co, Ni and Cu too large."], "members": [{"member": "Al_B, S = 1/2", "note": "never the lowest charge", "HSE06": 90.1, "DD-PBE0": 90.1, "r²SCAN": 110.0, "PBEsol": 80.3}, {"member": "N_B, S = 1/2", "note": "perhaps not the lowest state", "HSE06": 19.5, "DD-PBE0": 19.7, "r²SCAN": 20.4, "PBEsol": 17.9}, {"member": "v_B, S = 1", "HSE06": 5.3, "DD-PBE0": 5.25, "r²SCAN": 3.23, "PBEsol": 6.73}], "agreement": {"margin": 1.0, "all methods": {"on_each_member's_sign": {"agree": 3, "disagree": 0}, "on_each_pair's_order": {"agree": 3, "disagree": 0}}, "DD-PBE0 against HSE06": {"on_each_member's_sign": {"agree": 3, "disagree": 0}, "on_each_pair's_order": {"agree": 3, "disagree": 0}, "mean_difference": 0.05, "mean_absolute_difference_as_percent_of_the_mean_size": 0.2, "mean_absolute_difference_in_changes_between_members_as_percent_of_their_mean_size": 0.3}, "r²SCAN against HSE06": {"on_each_member's_sign": {"agree": 3, "disagree": 0}, "on_each_pair's_order": {"agree": 3, "disagree": 0}, "mean_difference": 6.24, "mean_absolute_difference_as_percent_of_the_mean_size": 19.9, "mean_absolute_difference_in_changes_between_members_as_percent_of_their_mean_size": 25.9}, "PBEsol against HSE06": {"on_each_member's_sign": {"agree": 3, "disagree": 0}, "on_each_pair's_order": {"agree": 3, "disagree": 0}, "mean_difference": -3.32, "mean_absolute_difference_as_percent_of_the_mean_size": 11.2, "mean_absolute_difference_in_changes_between_members_as_percent_of_their_mean_size": 13.2}}}, {"quantity": "the principal hyperfine coupling of ¹⁴N, for the shell and along the axis where it's largest in HSE06, in MHz", "methods_and_checks": ["These are calculated by DFT in VASP, in HSE06, a dielectric-dependent PBE0, r²SCAN and PBEsol, all at HSE06's static structure, with no spin–orbit coupling. Even in the hybrids, a small isotropic part can be off by tens of per cent or more for that reason, as each record's tests on radicals show. Each cell has one k-point. For the same spin density a coupling goes as 1/S. Against measured couplings, HSE06's median error in size was 7% for nuclei other than transition-metal guests' own, which passed our check, and 39% for those, which missed it: d³ and d⁵ ions were too small, and the d⁷ and d⁸ ions of Co, Ni and Cu too large."], "members": [{"member": "Al_B, S = 1/2", "note": "never the lowest charge", "HSE06": 33.8, "DD-PBE0": 34.0, "r²SCAN": 37.6, "PBEsol": 29.5}, {"member": "N_B, S = 1/2", "note": "perhaps not the lowest state", "HSE06": 129.0, "DD-PBE0": 130.0, "r²SCAN": 142.0, "PBEsol": 97.4}, {"member": "v_B, S = 1", "HSE06": 84.9, "DD-PBE0": 85.4, "r²SCAN": 89.7, "PBEsol": 74.8}], "agreement": {"margin": 1.0, "all methods": {"on_each_member's_sign": {"agree": 3, "disagree": 0}, "on_each_pair's_order": {"agree": 3, "disagree": 0}}, "DD-PBE0 against HSE06": {"on_each_member's_sign": {"agree": 3, "disagree": 0}, "on_each_pair's_order": {"agree": 3, "disagree": 0}, "mean_difference": 0.567, "mean_absolute_difference_as_percent_of_the_mean_size": 0.7, "mean_absolute_difference_in_changes_between_members_as_percent_of_their_mean_size": 0.8}, "r²SCAN against HSE06": {"on_each_member's_sign": {"agree": 3, "disagree": 0}, "on_each_pair's_order": {"agree": 3, "disagree": 0}, "mean_difference": 7.2, "mean_absolute_difference_as_percent_of_the_mean_size": 8.7, "mean_absolute_difference_in_changes_between_members_as_percent_of_their_mean_size": 9.7}, "PBEsol against HSE06": {"on_each_member's_sign": {"agree": 3, "disagree": 0}, "on_each_pair's_order": {"agree": 3, "disagree": 0}, "mean_difference": -15.3, "mean_absolute_difference_as_percent_of_the_mean_size": 18.6, "mean_absolute_difference_in_changes_between_members_as_percent_of_their_mean_size": 28.7}}}]}